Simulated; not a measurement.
{"formula": "Fr4RbBr5", "space_group": "Immm", "property": "effective masses", "method": {"name": "r²SCAN+rVV10 without spin–orbit coupling or phonons, as the bare bands' conductivity masses, averaged over each edge's carriers at 300 K", "program": "The DFT code and BoltzTraP2 26.3.1"}, "notes": ["A carrier's mass is the harmonic mean over directions.", "The distance to the next band is the least at one k-point, among the states within 0.1 eV of the edge.", "Spin–orbit coupling on its heavy atoms can change the masses markedly.", "Coordinates of k are in the reciprocal axes of the conventional cell.", "The remaining notes are on the crystal's structure and ground state.", "Nearly all the compounds of Fr from which the hull is built are copies of like elements' compounds, so a missing competing phase is likelier than usual.", "The gap of a halide in r²SCAN+rVV10 is typically 25 to 35% too narrow, by our tests.", "With spin–orbit coupling a gap in r²SCAN+rVV10 is usually too narrow, so it needn't be nearer the real one than the gap without."], "caution": "Some of these results are doubtful; see the notes after them.", "values": {"electron_mass_mₑ": 0.35, "electron_density_of_states_mass_mₑ": 0.34, "effective_density_of_conduction_states_at_300_K_per_cm3": 5e+18, "conduction_bottom_at": "Γ", "distance_to_the_next_conduction_band_eV": 1.0, "hole_mass_mₑ": 5.1, "hole_masses_by_direction_mₑ": {"along b": 2.1, "along a": 14, "along c": 25}, "hole_density_of_states_mass_mₑ": 16, "effective_density_of_valence_states_at_300_K_per_cm3": 1.6e+21, "valence_top_at": "zone-boundary point k = (0, 0, 1)", "distance_to_the_next_valence_band_eV": 0.0}, "structure": {"cell": {"a": 5.102, "b": 7.28, "c": 25.835}, "sites": [["Fr", "4i", 0, 0, 0.1945], ["Fr", "4i", 0, 0, 0.3998], ["Rb", "2a", 0, 0, 0], ["Br", "2d", 0.5, 0, 0.5], ["Br", "4j", 0.5, 0, 0.0903], ["Br", "4j", 0.5, 0, 0.2965]], "relaxed_in": "r²SCAN+rVV10", "starting_structure": "a guess, made by putting other elements into another crystal's structure, with its cell estimated from like compounds, by learned potentials and a fit to DFT's volumes"}, "ground_state": {"method": "r²SCAN+rVV10", "program": "dft", "energy_above_hull_meV_per_atom": 51, "magnetic_order": "none"}, "notes_on_the_results": {"notes": ["The valence band comes within 0.02 eV of its top at Γ too."], "on_the_method": {"known_error": "We have no test on bands as narrow as its holes', whose masses depend strongly on the functional, and whose real carriers often hop as small polarons, while in our tests the electrons' masses of 12 semiconductors were 8% off HSE06's."}}, "run_times": {"this_property": ["r²SCAN+rVV10 single point with band energies, 6 runs (10 atoms, 25 k-points): from 17 s (bands at 32 k-points) to 74 s (bands at 251 k-points) on 16 vCPUs (Intel Xeon), summing to 4.8 min.", "r²SCAN+rVV10 single point with band energies (10 atoms, 25 k-points, bands at 1 k-point): 54 s on 4 vCPUs (Intel Xeon).", "BoltzTraP2, band interpolation and Boltzmann transport (10 atoms, 14 bands, 453 irreducible k-points): 14 s on 4 vCPUs (AMD EPYC).", "Together these used 81 vCPU-minutes."]}}